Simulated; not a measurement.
{"title": "Diffusion of Cl through IrO₂, as an interstitial", "series": ["Cl in conducting borides, oxides and phosphides, between the sites", "Light impurities in IrO₂, between the sites"], "method": "Plane-wave PAW DFT in VASP 6.6.1, in a neutral periodic cell of the ideal crystal, of fixed size, with no spin–orbit coupling. The supercells have no spin, though PBEsol tested the guest's main structures for a moment. The learned potentials PET-MAD-S 1.6 and PET-OMat-S 1.0 proposed structures and shaped the optimiser's steps, and give none of the values. r²SCAN relaxed them with quicker settings: a coarse 2×2×2 k-mesh, a smearing of 0.2 eV, a cutoff of 400 eV, and softer PAW datasets, some with fewer semicore shells. Those also gave the guest's force constants, by central differences with the host held still. Its final energies are single points at 500 eV, with the recommended or harder datasets, on a 5×5×5 mesh in the coarse mesh's density (Harris's energy), extrapolated from a smearing of 0.1 eV to none. For those each structure was given any symmetry that it had within 0.1 Å, and stretched to those datasets' lattice, which was relaxed at 800 eV. r²SCAN+rVV10, PBEsol and RPBE gave single points at those structures on the coarse mesh, stretched to each one's own lattice (for r²SCAN+rVV10 only to first order, by the pressure), and take r²SCAN's correction for the mesh and its force constants. Each relaxed its own gases and elements.", "search": "Between them the potentials found 60 forms and tried 245 paths. r²SCAN's runs on those that could matter numbered 84 for single points, 8 for relaxations and 12 for searches for saddles. Each new saddle that converged was followed down to its ends. Twenty random cases were searched again, harder and from another seed but with the same potentials. They gave no path that was over 0.02 eV (1%) lower. The guest may push out a host atom that stays near, but the crystal has no other defect. In a real film, grain boundaries are often much faster than the lattice.", "definitions": "A migration barrier is the highest saddle of the lowest path found on which the guest can travel without end in those directions, over its lowest form. Directions are on the conventional cell's three axes. The diffusivity is a lone interstitial's, from harmonic transition-state theory for each hop found, summed over the crystal's network of them. It counts only the guest's own vibrations, and leaves out the host's, tunnelling, recrossing, expansion, melting and changes of phase. The theory fails where a barrier is under a few kT, and an error of 0.1 eV is 0.75 decades at 400 °C. The activation energy and D₀ are those of the tangent to ln D against 1/kT. The permeability is the interstitials' steady flux times a film's thickness, with 1 bar of each named gas on one side and no guest on the other. It assumes a dilute solution, surfaces in equilibrium with the gases, and that no compound of the guest forms, so under a reactive gas it's only a coefficient, to be scaled down to the guest's real activity. A relaxation volume is the defect's swelling of the crystal at a fixed shape: the rise in the cell's pressure times its volume, over the bulk modulus for an even scaling of the perfect crystal. A free crystal's can differ much where the crystal is anisotropic or its atoms shift under pressure, and a small one even in sign. The strain energy is roughly what the even swelling would release, and hasn't been taken off.", "known_errors": "We found no sound measurement for this sort of guest and host, so these values are unchecked. In tests, a still finer mesh moved barriers by up to 0.04 eV (3%) in eight cases, harder datasets at 600 eV by up to 0.01 eV (1%) in six, and a self-consistent density by as much in five. The fine mesh's own correction can be 0.2 eV (about 10%), so the path that the coarse one chose may not be quite the lowest. The cell's size wasn't tested. Relaxation volumes come from the coarse mesh, and were up to 12% off for five interstitials, and probably about 20% for copper's vacancy, though one doubtful test gave 50%. A hop that seemed to lie well under the highest had only one single point, which can miss its top.", "doubts": ["Some of these results are doubtful; see the notes after them."], "host": {"name": "IrO₂", "structure": "rutile", "space_group": "P4_2/mnm (136)", "r²SCAN lattice constants, Å": [4.505, 4.505, 3.177], "r²SCAN bulk modulus, under a uniform stretch with no relaxation, GPa": 307, "supercell": "144 sites, about 13 Å or more from their images", "formation energy, eV per atom": {"r²SCAN": -0.89, "r²SCAN+rVV10": -0.94, "PBEsol": -0.85, "RPBE": -0.58}, "r²SCAN mean Bader charges, e": {"Ir": 1.75, "O": -0.87}}, "traps": "In r²SCAN, the Ir vacancy binds this guest by 3.91 eV. In r²SCAN, the O vacancy binds this guest by 6.67 eV. With vacancies in equilibrium, r²SCAN has at most about 10^-22 of the guests as interstitials at 400 °C. So a measured diffusivity would be that much lower, unless the guest moves faster with vacancies, which wasn't calculated. Such traps lower the effective diffusivity, but not the steady permeation by interstitials.", "values": {"migration barrier along [0 0 1], eV": {"static": {"r²SCAN": 0.67, "r²SCAN+rVV10": 0.5, "PBEsol": 0.13, "RPBE": 0.72}, "with zero-point energies": {"r²SCAN": 0.64, "r²SCAN+rVV10": 0.47, "PBEsol": 0.11, "RPBE": 0.69}}, "migration barrier in all three dimensions, eV": {"static": {"r²SCAN": 1.01, "r²SCAN+rVV10": 0.91, "PBEsol": 0.74, "RPBE": 1.07}, "with zero-point energies": {"r²SCAN": 1.01, "r²SCAN+rVV10": 0.91, "PBEsol": 0.73, "RPBE": 1.06}}, "agreement": "r²SCAN, r²SCAN+rVV10, PBEsol and RPBE put the lowest static barrier from 0.13 to 0.72 eV, a spread of 88% of r²SCAN's value. Only r²SCAN is at its own minimum and saddle, which may explain part of that.", "diffusivity in the fastest direction": {"direction, in r²SCAN at 400 °C": "along [0 0 1]", "log₁₀ D, with D in m²/s": {"100 °C": {"r²SCAN": -16.2, "r²SCAN+rVV10": -13.9, "PBEsol": -9.1, "RPBE": -17.0}, "400 °C": {"r²SCAN": -12.3, "r²SCAN+rVV10": -11.1, "PBEsol": -8.5, "RPBE": -12.8}, "800 °C": {"r²SCAN": -10.6, "r²SCAN+rVV10": -9.8, "PBEsol": -8.2, "RPBE": -10.8}}, "activation energy at 400 °C, eV": {"r²SCAN": 0.63, "r²SCAN+rVV10": 0.46, "PBEsol": 0.11, "RPBE": 0.69}, "log₁₀ D₀ at 400 °C, with D₀ in m²/s": {"r²SCAN": -7.6, "r²SCAN+rVV10": -7.6, "PBEsol": -7.7, "RPBE": -7.6}}, "diffusivity in the slowest direction": {"direction, in r²SCAN at 400 °C": "within the (0 0 1) plane", "log₁₀ D, with D in m²/s": {"100 °C": {"r²SCAN": -21.1, "r²SCAN+rVV10": -19.7, "PBEsol": -17.5, "RPBE": -22.1}, "400 °C": {"r²SCAN": -15.2, "r²SCAN+rVV10": -14.4, "PBEsol": -13.2, "RPBE": -15.8}, "800 °C": {"r²SCAN": -12.6, "r²SCAN+rVV10": -12.0, "PBEsol": -11.3, "RPBE": -13.0}}, "activation energy at 400 °C, eV": {"r²SCAN": 0.96, "r²SCAN+rVV10": 0.86, "PBEsol": 0.71, "RPBE": 1.03}, "log₁₀ D₀ at 400 °C, with D₀ in m²/s": {"r²SCAN": -8.0, "r²SCAN+rVV10": -8.0, "PBEsol": -7.9, "RPBE": -8.1}}, "log₁₀ of the permeability in the fastest direction, in atoms m⁻¹ s⁻¹": {"under Cl₂": {"100 °C": {"r²SCAN": -75.1, "r²SCAN+rVV10": -70.8, "PBEsol": -66.3, "RPBE": -76.7}, "400 °C": {"r²SCAN": -33.9, "r²SCAN+rVV10": -31.5, "PBEsol": -29.0, "RPBE": -34.8}, "800 °C": {"r²SCAN": -14.8, "r²SCAN+rVV10": -13.3, "PBEsol": -11.7, "RPBE": -15.3}}, "under HCl and H₂": {"100 °C": {"r²SCAN": -88.4, "r²SCAN+rVV10": -84.0, "PBEsol": -79.0, "RPBE": -89.1}, "400 °C": {"r²SCAN": -41.5, "r²SCAN+rVV10": -39.0, "PBEsol": -36.3, "RPBE": -41.9}, "800 °C": {"r²SCAN": -19.7, "r²SCAN+rVV10": -18.1, "PBEsol": -16.4, "RPBE": -19.9}}}}, "the lowest form, in r²SCAN": {"form": "The guest is on a site of O, 0.01 Å from its centre. Site with no atom of its own within 0.7 Å: O (2.4 Å from the guest). An atom of O (2.7 Å from the guest) lies off the sites, or shares one. An atom of O (2.7 Å from the guest) lies off the sites, or shares one.", "guest's nearest atoms' distances, Å": {"Ir": [2.16, 2.21, 2.21], "O": [2.69, 2.69]}, "guest's Bader charge, e": -0.31, "guest's Bader volume, Å³": 15.0, "quanta of the guest's vibrations, meV": [10, 56, 69], "relaxation volume, Å³": 17.2, "strain energy of the fixed cell, eV": 0.18, "atoms around the guest (x y z from it, Å)": "Ir 1.52 1.52 0.00; Ir -0.86 -0.95 -1.80; Ir -0.95 -0.86 1.80; O -2.22 -1.44 0.45; O -1.44 -2.22 -0.45; O -2.29 0.45 -1.63; O 0.45 -2.29 1.63; O 0.59 -2.27 -1.68; O -2.27 0.59 1.68; O 2.32 0.59 -1.61; O 0.59 2.32 1.61; O 0.60 2.33 -1.61; O 2.33 0.60 1.61; O -1.71 2.76 0.00; O 2.76 -1.71 0.00; O -0.02 0.07 -3.28; O 0.07 -0.02 3.28; Ir -3.12 1.37 0.00; Ir 1.37 -3.12 0.00"}, "the highest saddle for travel along [0 0 1], in r²SCAN": {"on a hop in which": "the guest moves 1.43 Å", "form": "The guest lies 1.64 Å from the nearest site, which is one of O.", "guest's nearest atoms' distances, Å": {"O": [2.27, 2.27, 2.49, 2.49, 2.49, 2.49], "Ir": [2.31, 2.31, 2.8, 2.8, 2.8, 2.8]}, "guest's Bader charge, e": -0.14, "guest's Bader volume, Å³": 13.1, "quanta of the guest's vibrations across the path, meV": [35, 50], "relaxation volume, Å³": 8.1, "strain energy of the fixed cell, eV": 0.04, "atoms around the guest (x y z from it, Å)": "O 1.84 1.32 0.00; O -1.84 -1.32 0.00; Ir 0.01 -2.31 0.00; Ir -0.01 2.31 0.00; O -1.03 1.56 -1.64; O 1.03 -1.56 -1.64; O 1.03 -1.56 1.64; O -1.03 1.56 1.64; Ir -2.31 -0.04 -1.59; Ir 2.31 0.04 -1.59; Ir 2.31 0.04 1.59; Ir -2.31 -0.04 1.59; O -3.17 0.82 0.00; O 3.17 -0.82 0.00"}, "the highest saddle for travel in all three dimensions, in r²SCAN": {"on a hop in which": "an atom of O moves 1.74 Å", "form": "The guest is on a site of O, 0.42 Å from its centre. Site with no atom of its own within 0.7 Å: O (2.9 Å from the guest). An atom of O (2.6 Å from the guest) lies off the sites, or shares one. An atom of O (3.5 Å from the guest) lies off the sites, or shares one.", "guest's nearest atoms' distances, Å": {"Ir": [2.19, 2.2, 2.21], "O": [2.58, 2.59, 2.66, 2.67, 2.68, 2.74]}, "guest's Bader charge, e": -0.25, "guest's Bader volume, Å³": 14.1, "quanta of the guest's vibrations, meV": [30, 54, 64], "relaxation volume, Å³": 12.2, "strain energy of the fixed cell, eV": 0.09, "atoms around the guest (x y z from it, Å)": "Ir -1.21 1.82 -0.02; Ir 1.26 -0.69 1.67; Ir 1.26 -0.70 -1.67; O 1.07 1.92 -1.35; O 2.10 -1.51 0.00; O -1.96 0.82 1.60; O -0.13 -2.11 -1.63; O -0.12 -2.12 1.63; O -2.04 0.86 -1.61; O -2.44 -1.52 0.00; O -0.20 2.55 1.57; Ir -1.03 -2.92 0.00; O 2.62 0.75 1.60; O 2.68 0.71 -1.61; O 0.33 0.21 -3.20; O 0.36 0.21 3.21; O -0.70 2.96 -1.64"}, "path": {"about": "These hops can be repeated without end, with any steps between forms that differ by under 0.35 Å, which are taken to have no barrier and aren't listed. Energies here are r²SCAN's with the quicker settings, which can be 0.1 eV or more off, over form A, which is the lowest. A form with no energy wasn't fully relaxed in DFT, and its shape may be a learned potential's. A is in none of these hops, so the barrier includes their forms' height over it, and reaching them from A may cost more.", "forms": {"A": {"energy, eV": 0.0, "form": "The guest is on a site of O, 0.01 Å from its centre. Site with no atom of its own within 0.7 Å: O (2.4 Å from the guest). An atom of O (2.7 Å from the guest) lies off the sites, or shares one. An atom of O (2.7 Å from the guest) lies off the sites, or shares one.", "guest's nearest atoms' distances, Å": {"Ir": [2.16, 2.21, 2.21], "O": [2.69, 2.69]}}, "B": {"energy, eV": 0.27, "form": "The guest lies 1.67 Å from the nearest site, which is one of O.", "guest's nearest atoms' distances, Å": {"O": [2.26, 2.28, 2.28, 2.41, 2.74, 2.89, 2.92], "Ir": [2.3, 2.36, 2.46, 2.67]}}}, "hops": [{"from": "B", "to": "B", "in which": "the guest moves 1.43 Å", "top, eV": 0.63}]}, "notes_on_the_results": {"doubts": ["At a limiting saddle it's mostly the host's atoms that move, so its prefactor assumes a quantum of 20 meV for them.", "A hop for a further direction lies only a little under the highest by a single point, and its saddle wasn't converged, so that barrier might be higher."]}, "run_times": ["a perfect crystal, relaxed in r²SCAN in VASP, 3 runs (1 to 6 atoms): 86 to 685 s each on 32 vCPUs (AMD EPYC, Intel Xeon).", "a perfect crystal, relaxed in PBEsol in VASP, 2 runs (1 to 6 atoms): 42 to 514 s each on 32 vCPUs (AMD EPYC).", "a perfect crystal, relaxed in RPBE in VASP, 2 runs (1 to 6 atoms): 52 to 470 s each on 32 vCPUs (AMD EPYC).", "a perfect crystal, relaxed in r²SCAN+rVV10 in VASP, 2 runs (1 to 6 atoms): 92 to 683 s each on 32 vCPUs (AMD EPYC).", "a reference gas, relaxed in r²SCAN in VASP, with its vibrations, 4 runs (2 atoms): 197 to 478 s each on 16 vCPUs (AMD EPYC).", "a reference gas, relaxed in PBEsol in VASP, with its vibrations, 4 runs (2 atoms): 118 to 297 s each on 16 vCPUs (AMD EPYC).", "a reference gas, relaxed in RPBE in VASP, with its vibrations, 4 runs (2 atoms): 90 to 297 s each on 16 vCPUs (AMD EPYC).", "a reference gas, relaxed in r²SCAN+rVV10 in VASP, with its vibrations, 4 runs (2 atoms): 550 to 1,077 s each on 16 vCPUs (AMD EPYC).", "single points in r²SCAN and r²SCAN+rVV10 in VASP, with Bader charges by critic2, and r²SCAN's levels on the fine mesh, 10 runs (144 to 145 atoms): 7,696 to 17,596 s each on 32 vCPUs (AMD EPYC, Intel Xeon).", "a PBEsol single point in VASP, on the coarse mesh, 10 runs (144 to 145 atoms): 1,137 to 2,746 s each on 16 vCPUs (AMD EPYC, Intel Xeon).", "a RPBE single point in VASP, on the coarse mesh, 10 runs (144 to 145 atoms): 1,473 to 3,194 s each on 16 vCPUs (AMD EPYC, Intel Xeon).", "a search for forms and paths with the learned potential PET-MAD-S 1.6, which only proposes structures (145 atoms): 6,650 s on 8 vCPUs (AMD EPYC).", "a search for forms and paths with the learned potential PET-OMat-S 1.0, which only proposes structures (145 atoms): 2,212 s on 8 vCPUs (AMD EPYC).", "the choice of the next runs, with any further paths from the learned potential PET-MAD-S 1.6, 11 runs: 4 to 841 s each on 4 vCPUs (AMD EPYC, Intel Xeon).", "a r²SCAN single point in VASP, to screen a proposed structure, 84 runs (145 atoms): 870 to 4,228 s each on 16 vCPUs (AMD EPYC, Intel Xeon).", "a r²SCAN relaxation in VASP, with the guest's force constants, 8 runs (145 atoms): 2,550 to 8,456 s each on 32 vCPUs (AMD EPYC, Intel Xeon).", "a r²SCAN search for a saddle in VASP, with the guest's force constants and a descent to its ends, 11 runs (145 atoms): 2,913 to 18,563 s each on 32 vCPUs (AMD EPYC, Intel Xeon).", "a r²SCAN search for a saddle in VASP, from an elastic band, with the guest's force constants and a descent to its ends (145 atoms): 46,601 s on 32 vCPUs (AMD EPYC).", "PBEsol single points in VASP, with and without spin, 2 runs (145 atoms): 2,984 to 3,158 s each on 16 vCPUs (AMD EPYC, Intel Xeon)."]}